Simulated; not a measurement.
{"title": "N dissolved in C49 TiSi₂, between its sites and at its vacancies", "series": ["Light impurities in C49 TiSi₂, at Si vacancies", "Light impurities in C49 TiSi₂, at Ti vacancies", "Light impurities in C49 TiSi₂, between the sites", "N in silicides, at vacancies", "N in silicides, between the sites"], "method": "Plane-wave PAW DFT in VASP 6.6.1, in a neutral periodic cell of the ideal crystal, of fixed size, with no spin–orbit coupling. The supercells have no spin, though PBEsol tested the guest's main structures for a moment. The learned potentials PET-OMat-S 1.0 and PET-MAD-S 1.6 proposed structures and shaped the optimiser's steps, and give none of the values. r²SCAN relaxed them with quicker settings: a coarse 2×2×2 k-mesh, a smearing of 0.2 eV, a cutoff of 400 eV, and softer PAW datasets, some with fewer semicore shells. Those also gave the guest's force constants, by central differences with the host held still. Its final energies are single points at 500 eV, with the recommended or harder datasets, on a 5×5×5 mesh in the coarse mesh's density (Harris's energy), extrapolated from a smearing of 0.1 eV to none. For those each structure was given any symmetry that it had within 0.1 Å, and stretched to those datasets' lattice, which was relaxed at 800 eV. r²SCAN+rVV10, PBEsol and RPBE gave single points at those structures on the coarse mesh, stretched to each one's own lattice (for r²SCAN+rVV10 only to first order, by the pressure), and take r²SCAN's correction for the mesh and its force constants. Each relaxed its own gases and elements.", "search": "Each potential relaxed the guest from starts all over the crystal and within 2.8 Å of each vacancy, and shook the lowest forms. Forms with a neighbour of another element in the vacancy, and the guest at that neighbour's site, were also sought. r²SCAN screened the unlike low ones by single points, and relaxed the likeliest. A lower form can be missed, and the guest meets no other defect or guest. Twenty random cases were searched again, harder and from another seed but with the same potentials. They gave no lower interstitial, and one trap that was 0.04 eV lower. ", "definitions": "A solution energy is that of putting one guest atom in the crystal, in the lowest form found, and is positive where that costs energy. It's static unless it has the zero-point energies, of the guest and the gas alone. At a vacancy the guest may take the empty site or lie beside it, and the removed atom joins its own pure element (diamond-cubic Si; hexagonal close-packed Ti), so those energies are lower in a crystal that is poor in that element, and the sites are not for one equilibrium. A binding energy is that gained when an interstitial guest meets a vacancy that is already there. A solubility is the guests per host atom in equilibrium with 1 bar of each named gas, for an ideal gas and guests that don't meet. Above about −2 it only says how far the guest's activity must fall for the solution to be dilute, and any compound that the guest forms with the host would cap it. Values at a temperature count the guest's own harmonic vibrations and its equivalent places, but not the host's vibrations, expansion, melting or changes of phase, which can be worth a decade or two. A relaxation volume is the defect's swelling of the crystal at a fixed shape: the rise in the cell's pressure times its volume, over the bulk modulus for an even scaling of the perfect crystal. A free crystal's can differ much where the crystal is anisotropic or its atoms shift under pressure, and a small one even in sign. The strain energy is roughly what the even swelling would release, and hasn't been taken off.", "known_errors": "We found no sound measurement for this sort of guest and host, so these values are unchecked. In tests, a still finer mesh moved solution and binding energies by up to 0.07 eV (6%) in eight cases, harder datasets at 600 eV by up to 0.04 eV (1%) in six, and a self-consistent density moved five solution energies by up to 0.03 eV (1%). Seventeen metals' vacancies were within 3% of a second program's. The fine mesh's own correction can be 0.6 eV (20 to 60%), so the other methods, which borrow it, aren't wholly independent. The cell's size wasn't tested. Relaxation volumes come from the coarse mesh, and were up to 12% off for five interstitials, and probably about 20% for copper's vacancy, though one doubtful test gave 50%.", "host": {"name": "C49 TiSi₂", "structure": "ZrSi₂ type (C49)", "space_group": "Cmcm (63)", "r²SCAN lattice constants, Å": [3.53, 13.537, 3.567], "r²SCAN bulk modulus, under a uniform stretch with no relaxation, GPa": 145, "supercell": "120 sites, about 13 Å or more from their images", "formation energy, eV per atom": {"r²SCAN": -0.54, "r²SCAN+rVV10": -0.57, "PBEsol": -0.67, "RPBE": -0.52}, "r²SCAN mean Bader charges, e": {"Ti": 1.23, "Si": -0.61}}, "forms": {"as an interstitial": {"solution energy, eV": {"from N₂ gas": {"static": {"r²SCAN": 1.12, "r²SCAN+rVV10": 1.02, "PBEsol": 0.95, "RPBE": 1.47}, "with zero-point energies": {"r²SCAN": 1.16, "r²SCAN+rVV10": 1.06, "PBEsol": 0.99, "RPBE": 1.51}}, "from NH₃, leaving H₂": {"static": {"r²SCAN": 2.11, "r²SCAN+rVV10": 2.02, "PBEsol": 2.18, "RPBE": 2.29}, "with zero-point energies": {"r²SCAN": 1.7, "r²SCAN+rVV10": 1.61, "PBEsol": 1.78, "RPBE": 1.9}}}, "agreement": "r²SCAN, r²SCAN+rVV10, PBEsol and RPBE put the static solution energy from N₂ gas from 0.95 to 1.47 eV, a spread of 46% of r²SCAN's value.", "log₁₀ of the solubility in this form": {"under N₂": {"100 °C": {"r²SCAN": -20.3, "r²SCAN+rVV10": -19.0, "PBEsol": -18.1, "RPBE": -25.1}, "400 °C": {"r²SCAN": -13.5, "r²SCAN+rVV10": -12.8, "PBEsol": -12.3, "RPBE": -16.2}, "800 °C": {"r²SCAN": -10.3, "r²SCAN+rVV10": -9.9, "PBEsol": -9.5, "RPBE": -12.0}}, "under NH₃ and H₂": {"100 °C": {"r²SCAN": -23.6, "r²SCAN+rVV10": -22.3, "PBEsol": -24.6, "RPBE": -26.2}, "400 °C": {"r²SCAN": -12.8, "r²SCAN+rVV10": -12.1, "PBEsol": -13.4, "RPBE": -14.2}, "800 °C": {"r²SCAN": -7.6, "r²SCAN+rVV10": -7.1, "PBEsol": -7.9, "RPBE": -8.5}}}, "r²SCAN's lowest form": {"form": "The guest lies 1.58 Å from the nearest site, which is one of Si.", "guest's nearest atoms' distances, Å": {"Si": [1.75, 1.87, 1.87], "Ti": [2.08, 2.08]}, "guest's Bader charge, e": -2.33, "guest's Bader volume, Å³": 11.4, "quanta of the guest's vibrations, meV": [56, 79, 86], "relaxation volume, Å³": 9.4, "strain energy of the fixed cell, eV": 0.02, "atoms around the guest (x y z from it, Å)": "Si 0.00 1.75 0.00; Si -1.60 -0.97 0.00; Si 1.60 -0.97 0.00; Ti 0.00 -0.44 -2.03; Ti 0.00 -0.44 2.03; Si -1.78 1.63 -1.85; Si -1.78 1.63 1.85; Si 1.78 1.63 -1.85; Si 1.78 1.63 1.85; Ti 0.00 -3.25 0.00"}}, "at the Si vacancy": {"site": "Si has 2 kinds of site, and its lowest vacancy found is on the Wyckoff site 4c with or without the guest.", "lone vacancy's formation energy, eV": {"r²SCAN": 0.69, "r²SCAN+rVV10": 0.8, "PBEsol": 1.13, "RPBE": 0.7}, "solution energy, with the making of the vacancy, eV": {"from N₂ gas": {"static": {"r²SCAN": 1.23, "r²SCAN+rVV10": 1.23, "PBEsol": 1.47, "RPBE": 1.63}, "with zero-point energies": {"r²SCAN": 1.26, "r²SCAN+rVV10": 1.26, "PBEsol": 1.5, "RPBE": 1.67}}, "from NH₃, leaving H₂": {"static": {"r²SCAN": 2.22, "r²SCAN+rVV10": 2.23, "PBEsol": 2.7, "RPBE": 2.45}, "with zero-point energies": {"r²SCAN": 1.81, "r²SCAN+rVV10": 1.81, "PBEsol": 2.3, "RPBE": 2.05}}}, "binding energy, eV": {"static": {"r²SCAN": 0.58, "r²SCAN+rVV10": 0.59, "PBEsol": 0.61, "RPBE": 0.54}, "with zero-point energies": {"r²SCAN": 0.59, "r²SCAN+rVV10": 0.6, "PBEsol": 0.62, "RPBE": 0.54}}, "agreement": "r²SCAN, r²SCAN+rVV10, PBEsol and RPBE put the static binding energy from 0.54 to 0.61 eV, a spread of 12% of r²SCAN's value.", "log₁₀ of the vacancies per host atom that would trap half of the guests": {"100 °C": {"r²SCAN": -8.4, "r²SCAN+rVV10": -8.5, "PBEsol": -8.8, "RPBE": -7.8}, "400 °C": {"r²SCAN": -4.9, "r²SCAN+rVV10": -4.9, "PBEsol": -5.1, "RPBE": -4.5}, "800 °C": {"r²SCAN": -3.3, "r²SCAN+rVV10": -3.3, "PBEsol": -3.4, "RPBE": -3.0}}, "in r²SCAN": {"form": "The guest lies 1.77 Å from the nearest site, which is one of Ti. Site with no atom of its own within 0.7 Å: Si (2.3 Å from the guest).", "guest's nearest atoms' distances, Å": {"Si": [1.83, 1.87, 1.87], "Ti": [2.01, 2.01]}, "guest's Bader charge, e": -2.31, "guest's Bader volume, Å³": 11.8, "quanta of the guest's vibrations, meV": [60, 71, 83], "relaxation volume, Å³": 4.2, "strain energy of the fixed cell, eV": 0.0, "atoms around the guest (x y z from it, Å)": "Si 0.00 1.83 0.00; Si 0.00 -1.04 -1.55; Si 0.00 -1.04 1.55; Ti -2.00 -0.14 0.00; Ti 2.00 -0.14 0.00; Si -1.81 1.83 -1.79; Si -1.81 1.83 1.79; Si 1.81 1.83 -1.79; Si 1.81 1.83 1.79"}}, "at the Ti vacancy": {"lone vacancy's formation energy, eV": {"r²SCAN": 2.93, "r²SCAN+rVV10": 2.99, "PBEsol": 2.92, "RPBE": 2.6}, "solution energy, with the making of the vacancy, eV": {"from N₂ gas": {"static": {"r²SCAN": 2.98, "r²SCAN+rVV10": 2.94, "PBEsol": 2.99, "RPBE": 3.11}, "with zero-point energies": {"r²SCAN": 3.02, "r²SCAN+rVV10": 2.98, "PBEsol": 3.03, "RPBE": 3.15}}, "from NH₃, leaving H₂": {"static": {"r²SCAN": 3.97, "r²SCAN+rVV10": 3.94, "PBEsol": 4.22, "RPBE": 3.93}, "with zero-point energies": {"r²SCAN": 3.57, "r²SCAN+rVV10": 3.53, "PBEsol": 3.82, "RPBE": 3.54}}}, "binding energy, eV": {"static": {"r²SCAN": 1.07, "r²SCAN+rVV10": 1.07, "PBEsol": 0.88, "RPBE": 0.96}, "with zero-point energies": {"r²SCAN": 1.06, "r²SCAN+rVV10": 1.07, "PBEsol": 0.88, "RPBE": 0.95}}, "agreement": "r²SCAN, r²SCAN+rVV10, PBEsol and RPBE put the static binding energy from 0.88 to 1.07 eV, a spread of 18% of r²SCAN's value.", "log₁₀ of the vacancies per host atom that would trap half of the guests": {"100 °C": {"r²SCAN": -15.2, "r²SCAN+rVV10": -15.2, "PBEsol": -12.7, "RPBE": -13.7}, "400 °C": {"r²SCAN": -8.7, "r²SCAN+rVV10": -8.8, "PBEsol": -7.4, "RPBE": -7.9}, "800 °C": {"r²SCAN": -5.8, "r²SCAN+rVV10": -5.8, "PBEsol": -4.9, "RPBE": -5.3}}, "in r²SCAN": {"form": "The guest lies 1.62 Å from the nearest site, which is one of Ti. Site with no atom of its own within 0.7 Å: Ti (1.6 Å from the guest).", "guest's nearest atoms' distances, Å": {"Si": [1.75, 1.79, 1.79], "Ti": [2.17]}, "guest's Bader charge, e": -2.3, "guest's Bader volume, Å³": 13.0, "quanta of the guest's vibrations, meV": [53, 82, 90], "relaxation volume, Å³": 1.3, "strain energy of the fixed cell, eV": 0.0, "atoms around the guest (x y z from it, Å)": "Si 0.00 -1.75 -0.17; Si -1.54 0.90 -0.07; Si 1.54 0.90 -0.07; Ti 0.00 0.36 -2.14; Si 1.81 -1.67 1.65; Si -1.81 -1.67 1.65; Si 1.77 -1.66 -2.01; Si -1.77 -1.66 -2.01; Ti 0.00 3.24 -0.22; Si -1.72 2.53 1.58; Si 1.72 2.53 1.58"}}}, "run_times": ["a perfect crystal, relaxed in r²SCAN in VASP, 4 runs (2 to 6 atoms): 74 to 1,802 s each on 32 vCPUs (AMD EPYC, Intel Xeon).", "a perfect crystal, relaxed in PBEsol in VASP, 3 runs (2 to 6 atoms): 35 to 1,110 s each on 32 vCPUs (AMD EPYC).", "a perfect crystal, relaxed in RPBE in VASP, 3 runs (2 to 6 atoms): 33 to 1,062 s each on 32 vCPUs (AMD EPYC, Intel Xeon).", "a perfect crystal, relaxed in r²SCAN+rVV10 in VASP, 3 runs (2 to 6 atoms): 77 to 1,292 s each on 32 vCPUs (AMD EPYC, Intel Xeon).", "a reference gas, relaxed in r²SCAN in VASP, with its vibrations, 3 runs (2 to 4 atoms): 197 to 542 s each on 16 vCPUs (AMD EPYC).", "a reference gas, relaxed in PBEsol in VASP, with its vibrations, 3 runs (2 to 4 atoms): 131 to 211 s each on 16 vCPUs (AMD EPYC).", "a reference gas, relaxed in RPBE in VASP, with its vibrations, 3 runs (2 to 4 atoms): 90 to 210 s each on 16 vCPUs (AMD EPYC).", "a reference gas, relaxed in r²SCAN+rVV10 in VASP, with its vibrations, 3 runs (2 to 4 atoms): 550 to 1,448 s each on 16 vCPUs (AMD EPYC).", "single points in r²SCAN and r²SCAN+rVV10 in VASP, with Bader charges by critic2, and r²SCAN's levels on the fine mesh, 12 runs (119 to 121 atoms): 2,547 to 20,486 s each on 32 vCPUs (AMD EPYC, Intel Xeon).", "a PBEsol single point in VASP, on the coarse mesh, 12 runs (119 to 121 atoms): 563 to 931 s each on 16 vCPUs (AMD EPYC, Intel Xeon).", "a RPBE single point in VASP, on the coarse mesh, 12 runs (119 to 121 atoms): 643 to 1,061 s each on 16 vCPUs (AMD EPYC, Intel Xeon).", "a search for forms and paths with the learned potential PET-OMat-S 1.0, which only proposes structures (121 atoms): 1,608 s on 8 vCPUs (AMD EPYC).", "a search for forms and paths with the learned potential PET-MAD-S 1.6, which only proposes structures (121 atoms): 3,577 s on 8 vCPUs (AMD EPYC).", "the choice of the next runs, with any further paths from the learned potential PET-OMat-S 1.0, 9 runs: 2 to 196 s each on 4 vCPUs (AMD EPYC, Intel Xeon).", "a r²SCAN single point in VASP, to screen a proposed structure, 56 runs (119 to 121 atoms): 542 to 1,639 s each on 16 vCPUs (AMD EPYC, Intel Xeon).", "a r²SCAN relaxation in VASP, with the guest's force constants, 8 runs (120 to 121 atoms): 2,327 to 4,103 s each on 32 vCPUs (AMD EPYC, Intel Xeon).", "a r²SCAN search for a saddle in VASP, with the guest's force constants and a descent to its ends, 8 runs (121 atoms): 1,784 to 17,657 s each on 32 vCPUs (AMD EPYC, Intel Xeon).", "a r²SCAN search for a saddle in VASP, from an elastic band, with the guest's force constants and a descent to its ends, 4 runs (121 atoms): 7,747 to 17,847 s each on 32 vCPUs (AMD EPYC).", "PBEsol single points in VASP, with and without spin, 4 runs (120 to 121 atoms): 1,876 to 2,914 s each on 16 vCPUs (AMD EPYC, Intel Xeon).", "a search for single sites' forms with the learned potential PET-MAD-S 1.6, which only proposes structures, 2 runs (119 atoms): 525 to 551 s each on 4 vCPUs (AMD EPYC).", "a search for single sites' forms with the learned potential PET-OMat-S 1.0, which only proposes structures, 2 runs (119 atoms): 313 to 382 s each on 4 vCPUs (AMD EPYC).", "a r²SCAN relaxation in VASP, 2 runs (119 atoms): 767 to 2,334 s each on 32 vCPUs (AMD EPYC, Intel Xeon).", "a search for the guest's forms at a vacancy with the learned potential PET-OMat-S 1.0, which only proposes structures, 4 runs (120 atoms): 113 to 354 s each on 8 vCPUs (AMD EPYC, Intel Xeon).", "a search for the guest's forms at a vacancy with the learned potential PET-MAD-S 1.6, which only proposes structures, 2 runs (120 atoms): 199 to 209 s each on 8 vCPUs (Intel Xeon)."]}